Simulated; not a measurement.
{"series": "Local modes of N_i in α-Al₂O₃, by charge", "what_changes": "the charge", "about": "These values are gathered from the members' own records, and the series may have further members that aren't given here. A pair of members is compared in the methods that have both. The methods disagree on it if two put it in opposite orders, each by more than any stated margin, and it's otherwise too close to tell if one is within that margin. Signs are counted likewise. A percentage is null where the mean size is within the margin. Agreement between methods doesn't show that they're right.", "quantities": [{"quantity": "the harmonic wavenumber of the highest local vibrational mode of the defect's light atoms and their neighbours, in cm⁻¹", "methods_and_checks": ["Plane-wave PAW DFT in VASP, by finite displacements, in cells of 64 to 224 sites. Each method relaxes the defect itself, on one fixed lattice. A mode counts as local only outside the host's phonon bands, so a defect with none may still vibrate faster than one whose mode lies in a gap between them. Another method's value is for the mode that is highest in r²SCAN, though it may not be that method's own highest. It's r²SCAN's value times their ratio, which may be from a smaller cell or fewer k-points. A small v is a vacancy. For modes of heavier atoms, r²SCAN passed a check against 45 measured lines in semiconductors, with none in an oxide. It found no mode for one. Its harmonic values of the rest were 2.0% off on average and 9% at worst, and its changes between defects in one host were 8% off, with the right sign in 269 of the 270 that were over 3%. HSE06 was about 2% off, and PBEsol and RPBE 3 to 4% too low."], "members": [{"member": "-1", "note": "In r²SCAN it lies 18% above the host's phonon bands. The light atom with the largest share is N (37%), which is nearest to O at 1.49 Å and Al at 1.84 Å.", "r²SCAN": 1033.0, "HSE06": 1080.0, "PBEsol": 1003.0, "RPBE": 998.0}, {"member": "0", "note": "In r²SCAN it lies 51% above the host's phonon bands. The light atom with the largest share is N (50%), which is nearest to O at 1.33 Å and Al at 1.87 Å.", "r²SCAN": 1322.0, "HSE06": 1417.0, "PBEsol": 1284.0, "RPBE": 1264.0}], "agreement": {"margin": 10.0, "all methods": {"on_each_member's_sign": {"agree": 2, "disagree": 0}, "on_each_pair's_order": {"agree": 1, "disagree": 0}}, "HSE06 against r²SCAN": {"on_each_member's_sign": {"agree": 2, "disagree": 0}, "on_each_pair's_order": {"agree": 1, "disagree": 0}, "mean_difference": 71.0, "mean_absolute_difference_as_percent_of_the_mean_size": 6.0, "mean_absolute_difference_in_changes_between_members_as_percent_of_their_mean_size": 16.6}, "PBEsol against r²SCAN": {"on_each_member's_sign": {"agree": 2, "disagree": 0}, "on_each_pair's_order": {"agree": 1, "disagree": 0}, "mean_difference": -34.0, "mean_absolute_difference_as_percent_of_the_mean_size": 2.9, "mean_absolute_difference_in_changes_between_members_as_percent_of_their_mean_size": 2.8}, "RPBE against r²SCAN": {"on_each_member's_sign": {"agree": 2, "disagree": 0}, "on_each_pair's_order": {"agree": 1, "disagree": 0}, "mean_difference": -46.5, "mean_absolute_difference_as_percent_of_the_mean_size": 3.9, "mean_absolute_difference_in_changes_between_members_as_percent_of_their_mean_size": 8.0}}}]}